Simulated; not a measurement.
{"series": "Adsorption of CCTBA on metals with adsorbed O", "what_changes": "the metal, with its usual cover of O", "about": "These values are gathered from the members' own records, and the series may have further members that aren't given here. A pair of members is compared in the methods that have both. The methods disagree on it if two put it in opposite orders, each by more than any stated margin, and it's otherwise too close to tell if one is within that margin. Signs are counted likewise. A percentage is null where the mean size is within the margin. Agreement between methods doesn't show that they're right.", "quantities": [{"quantity": "adsorption energy, in eV", "methods_and_checks": ["Plane-wave PAW DFT, with one adsorbate in a periodic slab's cell. A learned potential proposed the poses, r²SCAN+rVV10 relaxed the best, and the other functionals took its lowest structure, which they relaxed again on metals and left as it was elsewhere, so another form may be lower in them. Each value is for the lowest structure found in which the adsorbate stays whole, counted from the clean slab and the free adsorbate, and is negative for binding. A member that reacted in every start, or in effect in its lowest structure, is missing. Reactions weren't searched for and no barrier was calculated, so a member with no remark on a lower product may be only metastable too. Members can also differ in their cell, as each one's coverage shows, and unlike surfaces in their slab's thickness and in how fully they're ended."], "members": [{"member": "Mo(110), with half a layer of O in threefold hollows (2×1)", "note": "0.6 per nm²; C bonded to the surface's Mo at 2.07 Å; the search also met a lower product of a reaction, at -1.81 eV in r²SCAN+rVV10; its class is unchecked against measurements", "r²SCAN+rVV10": -1.69, "rev-vdW-DF2": -1.32, "vdW-DF2": -0.19}, {"member": "Ru(0001), with a quarter layer of O in hcp hollows (2×2)", "note": "0.6 per nm²; Co bonded to the surface's Ru at 2.51 Å, with 1 Co–C and 1 Co–Co bonds much stretched, with 2 Ru–O bonds of the slab opened; the search also met a lower product of a reaction, at -4.83 eV in r²SCAN+rVV10; its class is unchecked against measurements; its own record has a doubt", "r²SCAN+rVV10": -3.83, "rev-vdW-DF2": -3.28}, {"member": "W(110), with half a layer of O in threefold hollows (2×1)", "note": "0.6 per nm²; C bonded to the surface's W at 2.11 Å, with 2 W–O bonds of the slab opened; its class is unchecked against measurements", "r²SCAN+rVV10": -2.68, "rev-vdW-DF2": -2.23, "vdW-DF2": 0.1}, {"member": "Ir(111), with a quarter layer of O in fcc hollows (2×2)", "note": "1.0 per nm²; C bonded to the surface's Ir at 2.01 Å; the search also met a lower product of a reaction, at -5.17 eV in r²SCAN+rVV10; its class is unchecked against measurements", "r²SCAN+rVV10": -1.9, "rev-vdW-DF2": -1.34, "vdW-DF2": -0.24}], "agreement": {"margin": 0.05, "all methods": {"on_each_member's_sign": {"agree": 3, "disagree": 1}, "on_each_pair's_order": {"agree": 3, "disagree": 2, "too_close_to_tell": 1}}, "rev-vdW-DF2 against r²SCAN+rVV10": {"on_each_member's_sign": {"agree": 4, "disagree": 0}, "on_each_pair's_order": {"agree": 5, "disagree": 0, "too_close_to_tell": 1}, "mean_difference": 0.483, "mean_absolute_difference_as_percent_of_the_mean_size": 19.1, "mean_absolute_difference_in_changes_between_members_as_percent_of_their_mean_size": 9.3}, "vdW-DF2 against r²SCAN+rVV10": {"on_each_member's_sign": {"agree": 2, "disagree": 1}, "on_each_pair's_order": {"agree": 0, "disagree": 2, "too_close_to_tell": 1}, "mean_difference": 1.98, "mean_absolute_difference_as_percent_of_the_mean_size": 94.7, "mean_absolute_difference_in_changes_between_members_as_percent_of_their_mean_size": 129.3}}}]}